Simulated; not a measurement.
{"material": "PtCu", "structure_type": "space group R-3m", "space_group": "R-3m (166)", "method": "Plane-wave PAW DFT, on a perfect, fully ordered crystal. r²SCAN, PBEsol and RPBE each relaxed it at 0 K within its space group, and searched its primitive cell for a lower electronic or magnetic state. Each keeps its own lattice. The main method is r²SCAN, whose lattice and moments any further method takes, with no such search. Spin–orbit coupling is left out unless it's named. The values are thermal means at 295 K over the interpolated bands' Fermi surface, of both spins. ρλ is the resistivity times the mean free path if every state has the same path, and at equal specularity and reflection a lower one usually means that walls and grain boundaries cost less. Its mean is that of the mean conductivity. The ballistic conductance is per area of the named plane. Sheets are counted in the double-zone scheme where the space group sticks bands together. These values have no lab check of their own.", "conventional_cell_by_method": {"r²SCAN": {"a_A": 2.7179, "c_A": 12.7688}, "PBEsol": {"a_A": 2.7, "c_A": 12.7358}, "RPBE": {"a_A": 2.7568, "c_A": 13.0728}}, "primitive_cell_in_r²SCAN": {"vectors_A": [[1.3589, 0.7846, 4.2563], [-1.3589, 0.7846, 4.2563], [0.0, -1.5692, 4.2563]], "fractional_sites": [["Pt", 0.0, 0.0, 0.0], ["Cu", 0.5, 0.5, 0.5]]}, "by_method": {"r²SCAN": {"rho_lambda_1e-16_ohm_m2": {"along a": 6.73, "along c": 15.2, "mean": 8.27}, "ballistic_conductance_1e15_S_m2": {"(0001)": 0.506, "(10-10)": 1.0, "(11-20)": 1.04, "(10-11)": 1.01, "mean over all planes": 0.907}, "area_of_both_spins_per_A2": 37.0, "mean_speed_1e5_m_s": 8.68, "states_per_eV_and_atom": 0.371}, "PBEsol": {"rho_lambda_1e-16_ohm_m2": {"along a": 6.71, "along c": 14.5, "mean": 8.17}, "ballistic_conductance_1e15_S_m2": {"(0001)": 0.527, "(10-10)": 1.01, "(11-20)": 1.04, "(10-11)": 1.01, "mean over all planes": 0.918}, "area_of_both_spins_per_A2": 37.4, "mean_speed_1e5_m_s": 8.27, "states_per_eV_and_atom": 0.389}, "RPBE": {"rho_lambda_1e-16_ohm_m2": {"along a": 6.96, "along c": 15.4, "mean": 8.51}, "ballistic_conductance_1e15_S_m2": {"(0001)": 0.495, "(10-10)": 0.971, "(11-20)": 1.0, "(10-11)": 0.976, "mean over all planes": 0.881}, "area_of_both_spins_per_A2": 35.9, "mean_speed_1e5_m_s": 7.87, "states_per_eV_and_atom": 0.419}, "r²SCAN with spin–orbit coupling": {"rho_lambda_1e-16_ohm_m2": {"along a": 7.19, "along c": 17.4, "mean": 8.94}, "ballistic_conductance_1e15_S_m2": {"(0001)": 0.449, "(10-10)": 0.927, "(11-20)": 0.97, "(10-11)": 0.93, "mean over all planes": 0.839}, "area_of_both_spins_per_A2": 34.2, "mean_speed_1e5_m_s": 7.78, "states_per_eV_and_atom": 0.383}, "LAK": {"rho_lambda_1e-16_ohm_m2": {"along a": 6.71, "along c": 15.6, "mean": 8.29}, "ballistic_conductance_1e15_S_m2": {"(0001)": 0.496, "(10-10)": 1.0, "(11-20)": 1.04, "(10-11)": 1.01, "mean over all planes": 0.905}, "area_of_both_spins_per_A2": 36.9, "mean_speed_1e5_m_s": 8.87, "states_per_eV_and_atom": 0.362}, "TASK": {"rho_lambda_1e-16_ohm_m2": {"along a": 6.69, "along c": 15.9, "mean": 8.29}, "ballistic_conductance_1e15_S_m2": {"(0001)": 0.488, "(10-10)": 1.01, "(11-20)": 1.04, "(10-11)": 1.01, "mean over all planes": 0.904}, "area_of_both_spins_per_A2": 36.9, "mean_speed_1e5_m_s": 9.2, "states_per_eV_and_atom": 0.35}, "HSE06": {"rho_lambda_1e-16_ohm_m2": {"along a": 6.85, "along c": 15.7, "mean": 8.43}, "ballistic_conductance_1e15_S_m2": {"(0001)": 0.484, "(10-10)": 0.983, "(11-20)": 1.02, "(10-11)": 0.985, "mean over all planes": 0.89}, "area_of_both_spins_per_A2": 36.3, "mean_speed_1e5_m_s": 10.8, "states_per_eV_and_atom": 0.291}}, "mean_rho_lambda": {"range_across_methods_as_percent_of_their_mean": 9.2, "over_copper's_in_the_same_functional": {"r²SCAN": 1.26, "PBEsol": 1.25, "RPBE": 1.23, "r²SCAN with spin–orbit coupling": 1.36, "LAK": 1.26, "TASK": 1.26, "HSE06": 1.28}}, "sheets_in_r²SCAN_at_0_K_with_at_least_1_percent_of_the_area": [{"copies": 1, "form": "open", "percent_of_the_area": 52.0, "mean_speed_1e5_m_s": 9.07}, {"copies": 1, "form": "open", "percent_of_the_area": 27.0, "mean_speed_1e5_m_s": 7.85}, {"copies": 3, "form": "closed, around holes", "percent_of_the_area": 22.0, "mean_speed_1e5_m_s": 8.69}], "percent_of_the_projected_states_within_0.1_eV_of_the_Fermi_level_in_r²SCAN": {"Pt s": 5, "Pt p": 3, "Pt d": 65, "Cu s": 10, "Cu p": 2, "Cu d": 15}, "run_times": ["r²SCAN relaxation of the crystal, with a search for lower electronic states, in the DFT code (2 atoms): 100 s on 32 vCPUs (AMD EPYC 9755).", "PBEsol relaxation of the crystal, with a search for lower electronic states, in the DFT code (2 atoms): 67 s on 32 vCPUs (Intel Xeon).", "RPBE relaxation of the crystal, with a search for lower electronic states, in the DFT code (2 atoms): 61 s on 32 vCPUs (AMD EPYC 9755).", "r²SCAN Fermi surface, in the DFT code (2 atoms): 57 s on 16 vCPUs (Intel Xeon).", "PBEsol Fermi surface, in the DFT code (2 atoms): 10 s on 16 vCPUs (AMD EPYC).", "RPBE Fermi surface, in the DFT code (2 atoms): 7 s on 16 vCPUs (AMD EPYC).", "r²SCAN with spin–orbit coupling Fermi surface, in the DFT code (2 atoms): 59 s on 16 vCPUs (Intel Xeon).", "LAK Fermi surface, in the DFT code (2 atoms): 12 s on 16 vCPUs (AMD EPYC).", "TASK Fermi surface, in the DFT code (2 atoms): 35 s on 16 vCPUs (Intel Xeon).", "HSE06 Fermi surface, in the DFT code (2 atoms): 21 s on 16 vCPUs (AMD EPYC)."]}